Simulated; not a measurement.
{"property": "nucleation of a metal on a surface: a small cluster, flat against heaped", "metal": "Cu", "atoms": 4, "substrate": "TiN(111), with a full layer of O in the places of the next N", "series": ["Cu clusters on TiN(111), with a full layer of O in the places of the next N, by the number of atoms", "Clusters of 4 atoms on TiN(111), with a full layer of O in the places of the next N, by the metal", "Clusters of 4 Cu atoms, by the substrate"], "slab": "The slab was cut from the bulk crystal, with 7 atomic layers, of which 4 are Ti. The lowest 3 are held at the bulk's places. A held layer of O covers its back. Its cell has 108 atoms. The full, ordered layer is an idealised ending.", "method": "Plane-wave PAW DFT, with a dipole correction, a 3×3 k-mesh and 0.15 eV of Gaussian smearing, from which the energies are extrapolated to none. r²SCAN+rVV10 (cutoff 570 eV) chose the structures. RPBE (510 eV) and PBEsol (510 eV) relaxed those again wherever they give a value, with no wider search. All are on r²SCAN+rVV10's lattice. In the DFT code each final energy had a search for lower electronic states with collinear spins, which doesn't try every magnetic order. There is no spin–orbit, zero-point or thermal term, and no vibrations were calculated. The free atom is in each method's lowest state, which needn't be the real atom's.", "search": "The learned potentials PET-MAD-S v1.6.0 and PET-OMat-S v1.0.0 (with D3) and a third one relaxed 450 random, grown and altered starts, and any that split or came within 4.3 Å of its periodic image was dropped. r²SCAN+rVV10 at 450 eV on a 2×2 k-mesh shifted off Γ began to relax 14 of their low structures, and went on with 4, of which 2 had the full settings. A potential also chose some of the relaxations' steps, but every structure here ends on DFT's own forces (at most 0.06 eV/Å, or 0.08 in the other relaxed methods).", "definitions": "A cluster is heaped if an atom sits on top of others, or stands over 1.2 Å above one and clearly further from the slab, so an upright one counts. Any other is called flat, and can be tilted, puckered or even three-dimensional. Either may be a saddle. One under which a bond of the slab has parted counts apart, as reacted. Reactions, alloying and defects weren't searched for. But for their difference, the energies are of the lower of flat and heaped, and a positive binding is a gain.", "known_errors": "This method missed our own marks against measurements. In r²SCAN+rVV10, dimers' binding on metals had a median error of 47% (0.09 eV; always guessing the measured median gives 34%), too strong in 6 of 14, with the right sign in 10 of 11 changes over 0.1 eV. Lone atoms' binding, nearly all on metals, had a median error of 26% (0.53 eV; always guessing the measured median gives 15%), too strong in 21 of 26, with the right sign in 48 of 62 changes over 0.1 eV. Whether the flat cluster of six is the lower gave the observed wetting in 50 of 59 pairs, and wrongly said 'wets' in 9 and 'does not wet' in 0, while guessing that metals alone are wetted gets 50. No nitride, silica or passivated face was among these. A search of twice the effort from another seed, on 25 random pairs of this sort, ended over 0.1 eV lower for 8 of 129 structures and as much higher for 1 (by at most 1.2 eV, or 11% of that one's binding against free atoms). It found 6 forms that the first hadn't, and missed 3. With a denser mesh (and a metal one layer thicker) or a wider sheet, the binding per atom of 12 clusters of four against free atoms moved by at most 0.09 eV (2%). Heaped less flat moved by at most 0.11 eV (10% of its mean size), but for one case whose new search missed the lowest heap, by 2.0 eV.", "energies_eV": {"heaped less flat, for the whole cluster (positive if flat is lower)": {"r²SCAN+rVV10": -0.43, "RPBE": -0.68, "PBEsol": -0.5}, "binding per atom, against lone adatoms": {"r²SCAN+rVV10": 0.63, "RPBE": 0.78, "PBEsol": 0.58}, "binding of the last atom, against a lone adatom": {"r²SCAN+rVV10": 1.03, "RPBE": 0.89, "PBEsol": 0.98}, "energy per atom over the bulk metal": {"r²SCAN+rVV10": 1.51, "RPBE": 1.18, "PBEsol": 1.49}, "binding per atom, against free atoms": {"r²SCAN+rVV10": 2.63, "RPBE": 1.86, "PBEsol": 2.58}, "binding against two clusters, of 2 and 2 atoms": {"r²SCAN+rVV10": 2.46, "RPBE": 2.01, "PBEsol": 2.69}}, "agreement_on_the_sign": {"heaped less flat, for the whole cluster (positive if flat is lower)": "all 3 methods agree", "binding per atom, against lone adatoms": "all 3 methods agree"}, "structures_in_r²SCAN+rVV10": {"surface_cell_ang": [[10.35, 0.0], [-5.17, 8.96]], "flat": {"shape": "planar", "raised_atoms": 0, "distances_between_neighbours_ang": [2.34, 2.34, 2.34, 2.35, 2.35], "each_atom's_nearest_in_the_slab_ang": ["O 1.88", "O 1.94", "O 1.88", "O 1.94"], "heights_over_the_clean_slab's_highest_atom_but_H_ang": [1.86, 1.97, 1.9, 1.97], "largest_move_of_a_slab_atom_but_H_ang": 0.11, "bader_charge_e": 1.37, "atoms'_Hirshfeld_moments_muB": [0.0, 0.0, 0.0, 0.0], "moment_of_the_cell_muB": 0.0, "work_function_eV": 4.34, "binding_within_the_cluster_lifted_off_and_frozen_eV": 6.73, "binding_of_that_frozen_cluster_to_the_slab_eV": 3.35, "distance_to_its_periodic_image_ang": 6.3, "atoms_from_its_middle_ang": ["Cu -2.03 0.00 -0.07", "Cu 0.00 1.17 0.05", "Cu 2.03 0.00 -0.03", "Cu 0.00 -1.17 0.05"], "nearest_slab_atoms_ang": ["O 2.57 0.00 -1.82", "O -2.65 0.00 -1.84", "O -0.06 1.54 -1.86", "O -0.06 -1.54 -1.86", "Ti 0.81 0.00 -2.94", "Ti -1.78 -1.51 -2.92", "Ti -1.78 1.51 -2.93"]}, "heaped": {"shape": "three-dimensional", "raised_atoms": 1, "distances_between_neighbours_ang": [2.33, 2.33, 2.33, 2.37, 2.37, 2.37], "each_atom's_nearest_in_the_slab_ang": ["O 1.86", "O 1.86", "O 1.86", "O 4.11"], "heights_over_the_clean_slab's_highest_atom_but_H_ang": [1.91, 1.91, 1.91, 3.8], "largest_move_of_a_slab_atom_but_H_ang": 0.1, "bader_charge_e": 1.32, "atoms'_Hirshfeld_moments_muB": [0.0, 0.0, 0.0, 0.0], "moment_of_the_cell_muB": 0.0, "work_function_eV": 3.27, "binding_within_the_cluster_lifted_off_and_frozen_eV": 6.05, "binding_of_that_frozen_cluster_to_the_slab_eV": 4.45, "distance_to_its_periodic_image_ang": 8.4, "atoms_from_its_middle_ang": ["Cu 1.37 0.00 -0.47", "Cu -0.68 -1.19 -0.47", "Cu -0.68 1.19 -0.47", "Cu 0.00 0.00 1.42"], "nearest_slab_atoms_ang": ["O -0.88 1.53 -2.29", "O 1.77 0.00 -2.29", "O -0.88 -1.53 -2.29", "Ti 0.00 0.00 -3.41"]}}, "lone_adatom": {"binding_against_the_free_atom_eV": {"r²SCAN+rVV10": 2.0, "RPBE": 1.08, "PBEsol": 2.01}, "in_r²SCAN+rVV10": {"each_atom's_nearest_in_the_slab_ang": ["O 2.02, O 2.02, O 2.02"], "heights_over_the_clean_slab's_highest_atom_but_H_ang": [1.14], "largest_move_of_a_slab_atom_but_H_ang": 0.09, "bader_charge_e": 0.8, "atoms'_Hirshfeld_moments_muB": [0.0], "moment_of_the_cell_muB": 0.0, "work_function_eV": 4.78}}, "free_atom's_unpaired_electrons": {"r²SCAN+rVV10": 1.0, "RPBE": 1.0, "PBEsol": 1.0}, "bulk_metal_cohesive_energy_eV": {"r²SCAN+rVV10": 4.14, "RPBE": 3.04, "PBEsol": 4.08}, "clean_slab_in_r²SCAN+rVV10": {"work_function_eV": 5.64}, "other_runs": "Those of the lone adatom, the clean slab and the other references are in this pair's record of two atoms, and each smaller cluster's in its own.", "run_times": ["relaxations with a learned potential, and not DFT, 5 runs (112 atoms): 2 to 21 s each on one shared H100.", "search for a cluster's structures on the learned potential PET-MAD-S v1.6.0 (112 atoms): 604 s on 8 vCPUs (AMD EPYC).", "search for a cluster's structures on the learned potential PET-OMat-S v1.0.0 (112 atoms): 351 s on 8 vCPUs (AMD EPYC).", "r²SCAN+rVV10 points of a first look at a cluster, in the DFT code, 9 runs (112 atoms): 104 to 242 s each on 8 vCPUs (Intel Xeon).", "r²SCAN+rVV10 points of a first look at a cluster (first steps chosen on PET-MAD-S v1.6.0, corrected to them), in the DFT code, 5 runs (112 atoms): 79 to 219 s each on 8 vCPUs (AMD EPYC, Intel Xeon).", "r²SCAN+rVV10 points that relax a cluster (first steps chosen on PET-MAD-S v1.6.0, corrected to them), in the DFT code (112 atoms): 147 s on 8 vCPUs (AMD EPYC).", "r²SCAN+rVV10 points that relax a cluster, with the search for lower states (first steps chosen on PET-MAD-S v1.6.0, corrected to them), in the DFT code (112 atoms): 424 s on 32 vCPUs (AMD EPYC).", "r²SCAN+rVV10 points that relax a cluster, with the search for lower states, in the DFT code (112 atoms): 1,342 s on 32 vCPUs (Intel Xeon).", "RPBE points that relax a cluster, with the search for lower states (first steps chosen on PET-MAD-S v1.6.0, corrected to them), in the DFT code (112 atoms): 185 s on 32 vCPUs (AMD EPYC).", "PBEsol points that relax a cluster, with the search for lower states (first steps chosen on PET-MAD-S v1.6.0, corrected to them), in the DFT code (112 atoms): 240 s on 32 vCPUs (AMD EPYC).", "r²SCAN+rVV10 single points of a cluster lifted off its slab, with the search for lower states, in the DFT code, 2 runs (4 atoms): 107 to 201 s each on 8 vCPUs (Intel Xeon).", "RPBE points that relax a cluster, with the search for lower states, in the DFT code (112 atoms): 410 s on 32 vCPUs (Intel Xeon).", "PBEsol points that relax a cluster, with the search for lower states, in the DFT code (112 atoms): 247 s on 32 vCPUs (AMD EPYC)."]}